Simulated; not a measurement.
{"material": "amorphous Ge₃N₄ on Ge(001), slab 3 of 3", "what": "A dielectric film's permittivity, and the inverse capacitance of its ideal interface, calculated in r²SCAN+rVV10", "check_against_measurements": "Neither the interface capacitance nor the permittivity was checked against measurements on such a channel. On six capacitors the same method's interface capacitance failed its check, doing worse than guessing. So it is only this model interface's, and shouldn't be taken for a real device's.", "starting_cell": "A slab has 20 Å of the channel, at r²SCAN's lattice from VASP, under 14 Å of the insulator, in a cell of 65 Å² with vacuum on both sides. Hydrogen closes the channel's back, and one of its deep planes is held. The film is one small network of tetrahedra, which stands in for the glass but repeats with the cell. Its own bonds all join a cation to an anion, hydrogen closes its top, and the interface is abrupt, with no interlayer. By our own rule, the channel's 8 cut bonds go to the film's anions. 16 networks were annealed by switching bonds under a model of springs. The learned potential PET-MAD relaxed 12 of low energy, of which 10 kept their bonds. r²SCAN in our DFT code (PAW, 500 eV) relaxed the lowest 3 of those to 0.04 eV/Å. The runs that made it aren't among those below.", "relaxation": "r²SCAN+rVV10 in our DFT code relaxed that cell again, to 0.01 eV/Å, on r²SCAN's lattice, at which it leaves the channel in slight tension (about 0.6% in Ge), with no spin and with only its lowest 3 Å held. No atom moved more than 1.13 Å. It wasn't searched for unstable modes.", "warnings": ["The channel is only about 2 to 3 nm thick, so it is a quantum well and not a wafer's inversion layer. The inverse capacitance includes the carriers' depth in it, and so depends on its thickness, on their sign and density, and on whether the interface holds them. In many such cells they spread through the whole well.", "The k-mesh is too coarse to resolve the subbands away from Γ, or any other valleys, and there is no spin–orbit coupling. Neither effect was tested.", "So small a cell of a glass gives only rough values."], "definitions": "The permittivity is along the film's normal. For a film of thickness t, 1/C per area is t/(ε ε₀) plus this one interface's inverse capacitance, and a capacitor's other interface adds its own. t counts from an arbitrary plane between the two sides, at the height 27.59 Å in the structure below, and each Å by which that plane is moved into the film adds 11.29/ε m²/F. A negative value only means that the film acts thinner than t. The added oxide thickness is the same quantity in Å of SiO₂. The channel's quantum capacitance is left out, and is a further term in series, which can be far larger.", "with_relaxed_ions": {"method": "r²SCAN+rVV10, on 3×3 k-points with 0.026 eV of Fermi–Dirac smearing. A charged sheet over the film draws in 3×10¹² holes per cm², and the values come from a straight line through the potential's change in the film. The ions relax in its field, at 0 K, with the film free along its normal and in shear but clamped in its plane. In a first attempt the gate moved an atom by 0.31 Å, so the stack was relaxed more tightly beforehand. That moved atoms up to 0.02 Å from the structure below, and for these values t counts from 0.23 Å above the highest atom under the film.", "program": "Our DFT code (PAW, 500 eV)", "known_error": "The inverse capacitance depends on the model by several m²/F. Two of CaF₂ on Si(111), with 20 and 30 Å of Si, differ by 3.2. Four of SiO₂ on Si(001), with different bonding, were nearly 5 apart in a trial, which missed our bar of 2.9. The permittivity's error is unknown here. In thicker, unstrained crystalline films on metals it was a median of 4% from measurements, but four of five above 30 were 18 to 110% too high.", "warnings": ["Some of these results are doubtful; see the notes after them."], "why_null": "The gate moved an atom by 0.26 Å, which is no longer a linear response. The film is too thin or uneven for one permittivity, which varies by 12% in its middle. The inverse capacitance's own estimated error is 1.0 m²/F.", "errors_from_the_lines_bend_and_any_leak_alone": {"permittivity": 1.0, "inverse_capacitance_m2_per_F": 1.0}, "static_permittivity": null, "inverse_interface_capacitance_m2_per_F": null, "added_oxide_thickness_A": null, "notes_on_the_results": {"warnings": ["The gate stack's results may be inaccurate because the permittivity varies by 11.9% near the middle of the film. Use a thicker film of one material."]}}, "with_frozen_ions": {"method": "r²SCAN+rVV10, on 3×3 k-points with 0.026 eV of Fermi–Dirac smearing. A charged sheet over the film draws in 3×10¹² holes per cm², and the values come from a straight line through the potential's change in the film. The ions are frozen.", "program": "Our DFT code (PAW, 500 eV)", "known_error": "The inverse capacitance depends on the model by several m²/F. Two of CaF₂ on Si(111), with 20 and 30 Å of Si, differ by 3.2. Four of SiO₂ on Si(001), with different bonding, were nearly 5 apart in a trial, which missed our bar of 2.9. The permittivity's error is unknown here. In thicker, unstrained crystalline films on metals it was 5% too high on average.", "errors_from_the_lines_bend_and_any_leak_alone": {"permittivity": 0.04, "inverse_capacitance_m2_per_F": 0.1}, "electronic_permittivity": 4.77, "inverse_interface_capacitance_m2_per_F": -0.2, "added_oxide_thickness_A": -0.1}, "structure": {"about": "As relaxed above.", "cell_in_the_plane_A": [[8.033, 0.0], [0.0, 8.033]], "symbols": "Ge Ge Ge Ge Ge Ge Ge Ge Ge Ge Ge Ge Ge Ge Ge Ge Ge Ge Ge Ge Ge Ge Ge Ge Ge Ge Ge Ge Ge Ge Ge Ge Ge Ge Ge Ge Ge Ge Ge Ge Ge Ge Ge Ge Ge Ge Ge Ge Ge Ge Ge Ge Ge Ge Ge Ge Ge Ge Ge Ge H H H H H H H H Ge Ge Ge Ge Ge Ge Ge Ge Ge Ge Ge Ge Ge Ge Ge Ge Ge Ge Ge Ge Ge Ge Ge Ge Ge Ge Ge Ge Ge N N N N N N N N N N N N N N N N N N N N N N N N N N N N N N N N N N N N N N N N N H H H H H H H H H", "positions_A": "0.42 4.15 27.37; 7.47 0.07 27.22; 4.34 7.78 26.71; 3.89 3.82 27.28; 0.10 6.10 25.90; 7.90 2.12 25.82; 4.19 5.69 25.59; 3.97 1.95 25.62; 2.04 5.91 24.37; 1.88 1.90 24.35; 6.22 6.03 24.30; 6.00 2.23 24.26; 1.95 3.93 22.94; 2.01 7.93 22.94; 6.06 0.08 22.98; 6.06 4.13 22.78; 0.03 3.98 21.42; 8.03 8.00 21.52; 4.04 8.05 21.56; 3.97 4.06 21.51; 8.03 6.02 20.07; 0.03 1.96 20.07; 3.99 6.06 20.11; 4.03 2.02 20.13; 2.00 6.06 18.67; 2.04 2.00 18.69; 6.00 6.01 18.70; 6.03 1.99 18.70; 2.02 4.03 17.30; 2.02 8.05 17.26; 6.01 8.02 17.28; 6.02 4.00 17.29; 8.04 4.02 15.89; 8.03 8.04 15.88; 4.02 8.03 15.86; 4.02 4.01 15.88; 8.03 6.03 14.48; 8.03 2.02 14.47; 4.02 6.02 14.47; 4.02 2.01 14.46; 2.01 6.02 13.07; 2.00 2.01 13.06; 6.03 6.02 13.06; 6.03 2.02 13.06; 2.01 4.02 11.66; 2.01 8.03 11.66; 6.03 8.04 11.66; 6.03 4.02 11.65; 0.00 4.02 10.25; 0.00 8.04 10.25; 4.02 8.04 10.26; 4.02 4.02 10.25; 8.03 6.03 8.85; 8.03 2.01 8.85; 4.02 6.03 8.85; 4.02 2.01 8.85; 2.01 6.02 7.47; 2.01 2.01 7.47; 6.02 6.02 7.47; 6.02 2.01 7.47; 2.01 4.83 6.50; 2.01 7.22 6.50; 2.01 3.21 6.50; 2.01 0.81 6.50; 6.02 4.83 6.50; 6.02 7.22 6.50; 6.02 0.81 6.50; 6.02 3.21 6.50; 5.28 6.92 29.58; 7.32 1.17 38.11; 6.89 1.50 32.55; 3.97 0.73 31.74; 3.25 7.44 41.27; 2.44 6.31 28.73; 0.81 1.66 35.16; 3.09 7.45 35.82; 1.66 7.05 38.60; 6.15 0.17 35.19; 0.28 6.42 35.76; 7.98 5.47 30.28; 5.68 5.20 41.27; 1.84 1.68 40.07; 4.01 2.27 36.03; 5.23 5.16 36.00; 2.52 4.45 34.71; 7.92 3.76 40.08; 4.31 0.52 38.57; 2.74 4.55 40.58; 5.87 6.54 32.52; 3.70 1.29 29.15; 8.09 4.32 33.21; 4.94 3.62 33.36; 6.70 2.44 29.33; 0.79 0.69 30.04; 2.93 5.60 31.74; 5.22 3.50 38.75; 6.73 6.18 38.46; 4.39 0.62 35.35; 6.49 6.37 30.80; 5.10 2.04 32.52; 7.12 5.43 40.11; 8.05 2.48 33.63; 5.10 3.49 35.21; 6.01 1.27 42.40; 3.15 7.51 37.65; 7.52 4.14 29.02; 0.82 5.05 34.69; 2.49 1.26 30.60; 1.65 3.46 39.58; 0.39 6.17 37.61; 6.47 6.47 35.64; 2.23 4.64 27.83; 7.30 1.28 36.21; 5.52 5.00 37.76; 1.41 7.88 35.20; 4.29 2.23 37.83; 6.04 7.91 38.51; 2.31 2.74 35.48; 6.86 2.70 39.01; 0.86 6.86 29.48; 3.51 0.90 40.20; 3.54 5.71 35.54; 4.85 6.73 41.69; 5.82 7.34 27.82; 0.85 0.65 38.92; 1.02 5.13 31.75; 2.30 6.29 40.17; 6.31 4.80 33.03; 4.51 4.09 40.34; 3.28 4.28 33.00; 7.55 1.74 30.91; 5.01 0.57 30.20; 3.70 5.85 29.99; 8.03 1.31 28.49; 3.99 7.05 32.54; 6.76 7.92 33.41; 3.02 7.97 28.00; 4.84 2.71 28.60; 5.34 1.78 41.83; 5.40 7.43 42.21; 6.84 1.19 41.82; 6.26 1.88 43.17; 7.81 3.32 41.54; 2.49 7.83 42.53; 1.28 1.53 41.50; 6.21 4.54 42.54; 2.51 4.44 42.10"}, "run_times": ["r²SCAN+rVV10 relaxation of the stack in our DFT code (147 atoms): 573 s on 32 vCPUs (AMD EPYC).", "r²SCAN+rVV10 gating of the stack with frozen ions in our DFT code (147 atoms): 749 s on 16 vCPUs (AMD EPYC).", "r²SCAN+rVV10 gating of the stack with relaxed ions in our DFT code, 2 runs (147 atoms): 2,528 to 2,621 s each on 32 vCPUs (AMD EPYC)."]}